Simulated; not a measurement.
{"formula": "V12PdPt3", "space_group": "Pmmm", "property": "Bader charges", "method": {"name": "r²SCAN, with Bader's analysis of the density", "program": "our DFT code", "known_error": "In our tests on over 100 crystals, our DFT code's and VASP's mean charges of an element differed by 0.01 e in the median, and by about 0.3 e at most, in perchlorates, where our DFT code's match a calculation with all the electrons."}, "notes": ["Sites are numbered by element in the order of the structure's list, and are given only where an element's atoms differ by 0.05 e or more.", "A Bader charge is not an oxidation state: in a salt it's usually smaller, and in an alloy it also counts how the atoms share the space.", "Our own script averages the atoms' charges, and gives any maximum of the density on a bond between two like atoms of a non-metal or metalloid to those atoms.", "Electrons between the atoms, as in an electride, count as an atom's unless the density has a maximum there.", "The values leave out spin–orbit coupling.", "The remaining notes are on the crystal's structure and ground state.", "r²SCAN can give a metal moments that are too large, or that the real one lacks, and can choose the wrong order."], "structure": {"cell": {"a": 4.793, "b": 4.791, "c": 9.59}, "sites": [["V", "2m", 0, 0.252, 0], ["V", "2n", 0, 0.2519, 0.5], ["V", "2s", 0.5, 0, 0.1252], ["V", "2s", 0.5, 0, 0.375], ["V", "4x", 0.2475, 0.5, 0.2509], ["Pd", "1f", 0.5, 0.5, 0], ["Pt", "1h", 0.5, 0.5, 0.5], ["Pt", "2q", 0, 0, 0.2495]], "relaxed_in": "r²SCAN", "starting_structure": "a guess, made by putting other elements into another crystal's structure, and relaxing or resizing it with learned potentials"}, "values": {"mean_charges_e": {"V": 0.73, "Pd": -1.84, "Pt": -2.31}, "charges_of_unlike_sites_e": {"V1": 0.7, "V2": 0.77, "V3": 0.69, "V4": 0.77, "V5": 0.73}, "mean_basin_volumes_Å3": {"V": 11.0, "Pd": 20.2, "Pt": 22.6}}, "ground_state": {"method": "r²SCAN", "program": "our DFT code", "energy_above_hull_meV_per_atom": 22, "magnetic_order": "antiferromagnetic"}, "run_times": {"this_property": ["Our DFT code, r²SCAN single point with Bader charges (16 atoms, 448 k-points, spin-polarised): 3.8 min on 16 vCPUs (Intel Xeon)."]}}